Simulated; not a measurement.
{"formula": "Y6SeO12", "space_group": "R-3", "property": "infrared spectrum", "method": {"name": "r²SCAN, from the harmonic vibrations at Γ and the Born charges", "program": "dft", "known_error": "In our tests of r²SCAN on 200 measured infrared and Raman lines of 41 crystals, half of the frequencies were within 1.6% and nine in ten within 7%, soft ones worst, but no intensity was compared with a measurement."}, "notes": ["By symmetry, the optical modes are 9Ag + 9Eg, seen in Raman spectra alone; and 9Au + 9Eu, seen in infrared spectra alone.", "Only a few kinds of bond are examined in naming a mode's motion, so it may also stretch others.", "The lines are at their harmonic, transverse frequencies. Stability away from Γ wasn't calculated. Intensities are areas, averaged over directions and for a mole of the formula as it's written. A relative one has the largest as 100, and is null where symmetry forbids the line. Brackets give the direction of the field that is absorbed. Only the main shares of the kinetic energy are given.", "The remaining notes are on the crystal's structure and ground state.", "The gap in r²SCAN is typically 20 to 30% too narrow, by our tests."], "values": {"infrared_active_lines": 18, "strongest_line_cm-1": 411, "its_intensity_km_per_mol": 6407, "total_intensity_km_per_mol": 16081, "highest_polar_longitudinal_frequency_cm-1": 664, "lines": [{"frequency_cm-1": 116, "symmetry": "Eg", "relative_intensity": null, "raman_active": true, "kinetic_energy": "Y 92%"}, {"frequency_cm-1": 132, "symmetry": "Au (∥ c)", "relative_intensity": 0, "raman_active": false, "kinetic_energy": "Y 94%"}, {"frequency_cm-1": 144, "symmetry": "Ag", "relative_intensity": null, "raman_active": true, "kinetic_energy": "Y 93%"}, {"frequency_cm-1": 157, "symmetry": "Eu (⊥ c)", "relative_intensity": 4, "raman_active": false, "kinetic_energy": "Y 85%"}, {"frequency_cm-1": 160, "symmetry": "Eg", "relative_intensity": null, "raman_active": true, "kinetic_energy": "Y 93%"}, {"frequency_cm-1": 176, "symmetry": "Ag", "relative_intensity": null, "raman_active": true, "kinetic_energy": "Y 93%"}, {"frequency_cm-1": 181, "symmetry": "Eu (⊥ c)", "relative_intensity": 22, "raman_active": false, "kinetic_energy": "O 45%, Y 33%, Se 22%", "motion": "shifts SeO₆ groups"}, {"frequency_cm-1": 191, "symmetry": "Au (∥ c)", "relative_intensity": 9, "raman_active": false, "kinetic_energy": "Se 42%, O 31%, Y 27%", "motion": "shifts SeO₆ groups"}, {"frequency_cm-1": 206, "symmetry": "Ag", "relative_intensity": null, "raman_active": true, "kinetic_energy": "O 72%, Y 28%", "motion": "turns SeO₆ groups"}, {"frequency_cm-1": 215, "symmetry": "Eg", "relative_intensity": null, "raman_active": true, "kinetic_energy": "O 90%", "motion": "turns SeO₆ groups"}, {"frequency_cm-1": 235, "symmetry": "Eu (⊥ c)", "relative_intensity": 5, "raman_active": false, "kinetic_energy": "Y 89%"}, {"frequency_cm-1": 249, "symmetry": "Ag", "relative_intensity": null, "raman_active": true, "kinetic_energy": "Y 78%, O 22%"}, {"frequency_cm-1": 261, "symmetry": "Au (∥ c)", "relative_intensity": 0, "raman_active": false, "kinetic_energy": "Y 91%"}, {"frequency_cm-1": 287, "symmetry": "Eg", "relative_intensity": null, "raman_active": true, "kinetic_energy": "Y 80%, O 20%"}, {"frequency_cm-1": 304, "symmetry": "Eu (⊥ c)", "relative_intensity": 4, "raman_active": false, "kinetic_energy": "O 96%", "motion": "bends SeO₆ groups"}, {"frequency_cm-1": 337, "symmetry": "Au (∥ c)", "relative_intensity": 28, "raman_active": false, "kinetic_energy": "O 89%"}, {"frequency_cm-1": 351, "symmetry": "Eg", "relative_intensity": null, "raman_active": true, "kinetic_energy": "O 90%", "motion": "stretches Y–O"}, {"frequency_cm-1": 355, "symmetry": "Ag", "relative_intensity": null, "raman_active": true, "kinetic_energy": "O 98%", "motion": "stretches Y–O"}, {"frequency_cm-1": 361, "symmetry": "Eu (⊥ c)", "relative_intensity": 26, "raman_active": false, "kinetic_energy": "O 93%", "motion": "stretches Y–O"}, {"frequency_cm-1": 368, "symmetry": "Au (∥ c)", "relative_intensity": 33, "raman_active": false, "kinetic_energy": "O 88%", "motion": "stretches Y–O"}, {"frequency_cm-1": 404, "symmetry": "Eg", "relative_intensity": null, "raman_active": true, "kinetic_energy": "O 88%", "motion": "stretches Y–O"}, {"frequency_cm-1": 411, "symmetry": "Eu (⊥ c)", "relative_intensity": 100, "raman_active": false, "kinetic_energy": "O 61%, Se 28%"}, {"frequency_cm-1": 417, "symmetry": "Au (∥ c)", "relative_intensity": 1, "raman_active": false, "kinetic_energy": "O 84%", "motion": "stretches Y–O"}, {"frequency_cm-1": 451, "symmetry": "Ag", "relative_intensity": null, "raman_active": true, "kinetic_energy": "O 100%", "motion": "bends SeO₆ groups"}, {"frequency_cm-1": 453, "symmetry": "Eu (⊥ c)", "relative_intensity": 6, "raman_active": false, "kinetic_energy": "O 71%, Se 22%"}, {"frequency_cm-1": 460, "symmetry": "Eg", "relative_intensity": null, "raman_active": true, "kinetic_energy": "O 99%", "motion": "bends SeO₆ groups"}, {"frequency_cm-1": 473, "symmetry": "Ag", "relative_intensity": null, "raman_active": true, "kinetic_energy": "O 97%", "motion": "stretches Y–O"}, {"frequency_cm-1": 477, "symmetry": "Au (∥ c)", "relative_intensity": 2, "raman_active": false, "kinetic_energy": "O 80%, Se 18%", "motion": "bends SeO₆ groups"}, {"frequency_cm-1": 490, "symmetry": "Au (∥ c)", "relative_intensity": 3, "raman_active": false, "kinetic_energy": "O 98%", "motion": "stretches Y–O"}, {"frequency_cm-1": 537, "symmetry": "Eg", "relative_intensity": null, "raman_active": true, "kinetic_energy": "O 99%", "motion": "stretches Se–O antisymmetrically"}, {"frequency_cm-1": 554, "symmetry": "Ag", "relative_intensity": null, "raman_active": true, "kinetic_energy": "O 97%", "motion": "stretches Y–O"}, {"frequency_cm-1": 557, "symmetry": "Eu (⊥ c)", "relative_intensity": 1, "raman_active": false, "kinetic_energy": "O 99%", "motion": "stretches Y–O"}, {"frequency_cm-1": 570, "symmetry": "Au (∥ c)", "relative_intensity": 1, "raman_active": false, "kinetic_energy": "O 95%", "motion": "stretches Y–O"}, {"frequency_cm-1": 597, "symmetry": "Eu (⊥ c)", "relative_intensity": 4, "raman_active": false, "kinetic_energy": "O 98%", "motion": "stretches Y–O"}, {"frequency_cm-1": 646, "symmetry": "Eg", "relative_intensity": null, "raman_active": true, "kinetic_energy": "O 98%", "motion": "stretches Y–O"}, {"frequency_cm-1": 660, "symmetry": "Ag", "relative_intensity": null, "raman_active": true, "kinetic_energy": "O 100%", "motion": "stretches Se–O symmetrically"}]}, "structure": {"cell": {"a": 9.664, "c": 9.29}, "sites": [["Y", "18f", 0.045, 0.2554, 0.6456], ["Se", "3a", 0, 0, 0], ["O", "18f", 0.0337, 0.2266, 0.4033], ["O", "18f", 0.0436, 0.1772, 0.8925]], "relaxed_in": "r²SCAN", "starting_structure": "a guess, made by putting other elements into another crystal's structure, and relaxing or resizing it with learned potentials"}, "ground_state": {"method": "r²SCAN", "program": "dft", "energy_above_hull_meV_per_atom": 8, "magnetic_order": "none"}, "notes_on_the_results": {"notes": ["The Born charges, as means over directions and each element's atoms, are 3.78 for Y, 5.10 for Se and −2.32 for O. A line's dipole needn't follow from the mean Born charges, since their principal values run from −2.88 to −1.70 for O."]}, "run_times": {"this_property": ["r²SCAN DFPT Γ-point phonons, permittivity and Born charges with their ground state (19 atoms, 81 k-points, further k-points of its own for the field's response): 54 s on 16 vCPUs (AMD EPYC)."]}}